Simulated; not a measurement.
{"formula": "TlWAsO6", "space_group": "Ima2", "property": "Bader charges", "method": {"name": "r²SCAN, with Bader's analysis of the density", "program": "our DFT code", "known_error": "In our tests on over 100 crystals, our DFT code's and VASP's mean charges of an element differed by 0.01 e in the median, and by about 0.3 e at most, in perchlorates, where our DFT code's match a calculation with all the electrons."}, "notes": ["Sites are numbered by element in the order of the structure's list, and are given only where an element's atoms differ by 0.05 e or more.", "A Bader charge is not an oxidation state: in a salt it's usually smaller, and in an alloy it also counts how the atoms share the space.", "Our own script averages the atoms' charges, and gives any maximum of the density on a bond between two like atoms of a non-metal or metalloid to those atoms.", "The values leave out spin–orbit coupling.", "The remaining notes are on the crystal's structure and ground state.", "The gap in r²SCAN is typically 20 to 30% too narrow, by our tests."], "structure": {"cell": {"a": 6.784, "b": 9.746, "c": 7.344}, "sites": [["Tl", "4b", 0.25, 0.145, 0], ["W", "4b", 0.25, 0.7371, 0.2088], ["As", "4a", 0, 0, 0.4287], ["O", "4b", 0.25, 0.0667, 0.4248], ["O", "4b", 0.25, 0.6717, 0.435], ["O", "8c", 0.0537, 0.6248, 0.1068], ["O", "8c", 0.0537, 0.6271, 0.7525]], "relaxed_in": "r²SCAN", "starting_structure": "a guess, made by putting other elements into another crystal's structure, and relaxing or resizing it with learned potentials"}, "values": {"mean_charges_e": {"Tl": 0.87, "W": 3.15, "As": 2.97, "O": -1.16}, "charges_of_unlike_sites_e": {"O1": -1.21, "O2": -1.09, "O3": -1.16, "O4": -1.18}, "mean_basin_volumes_Å3": {"Tl": 29.7, "W": 8.8, "As": 5.7, "O": 12.9}}, "ground_state": {"method": "r²SCAN", "program": "our DFT code", "energy_above_hull_meV_per_atom": 9, "magnetic_order": "none"}, "run_times": {"this_property": ["Our DFT code, r²SCAN single point with Bader charges (18 atoms, 192 k-points): 76 s on 4 vCPUs (Intel Xeon)."]}}